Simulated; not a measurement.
{"series": "The (334)[1-10] symmetric tilt boundary in C11b crystals", "what_changes": "the crystal", "about": "These values are gathered from the members' own records, and the series may have further members that aren't given here. A pair of members is compared in the methods that have both. The methods disagree on it if two put it in opposite orders, each by more than any stated margin, and it's otherwise too close to tell if one is within that margin. Signs are counted likewise. A percentage is null where the mean size is within the margin. Agreement between methods doesn't show that they're right.", "quantities": [{"quantity": "the boundary's energy, in J/m²", "methods_and_checks": ["DFT at 0 K in the DFT code, on the lowest form that a search with potentials found, but for any that was set aside. r²SCAN relaxed it, and PBEsol and RPBE are single points, scaled to their own bulk volumes. The boundary has the crystal's own composition. The parted faces keep the boundary's repeat, with no larger reconstruction, and may keep part of the boundary. A larger repeat or a further search may find a weaker cut. Our energies of conducting compounds' boundaries have no lab check, as we found no usable measurement."], "members": [{"member": "MoSi2", "r²SCAN": 2.144, "PBEsol": 2.168, "RPBE": 1.933}, {"member": "WSi2", "r²SCAN": 2.135, "PBEsol": 2.135, "RPBE": 1.893}], "agreement": {"margin": 0.02, "all methods": {"on_each_member's_sign": {"agree": 2, "disagree": 0}, "on_each_pair's_order": {"agree": 0, "disagree": 0, "too_close_to_tell": 1}}, "PBEsol against r²SCAN": {"on_each_member's_sign": {"agree": 2, "disagree": 0}, "on_each_pair's_order": {"agree": 0, "disagree": 0, "too_close_to_tell": 1}, "mean_difference": 0.012, "mean_absolute_difference_as_percent_of_the_mean_size": 0.6, "mean_absolute_difference_in_changes_between_members_as_percent_of_their_mean_size": null}, "RPBE against r²SCAN": {"on_each_member's_sign": {"agree": 2, "disagree": 0}, "on_each_pair's_order": {"agree": 0, "disagree": 0, "too_close_to_tell": 1}, "mean_difference": -0.226, "mean_absolute_difference_as_percent_of_the_mean_size": 10.6, "mean_absolute_difference_in_changes_between_members_as_percent_of_their_mean_size": null}}}, {"quantity": "the work of separation, in J/m²", "methods_and_checks": ["DFT at 0 K in the DFT code, on the lowest form that a search with potentials found, but for any that was set aside. r²SCAN relaxed it, and PBEsol and RPBE are single points, scaled to their own bulk volumes. The boundary has the crystal's own composition. The parted faces keep the boundary's repeat, with no larger reconstruction, and may keep part of the boundary. A larger repeat or a further search may find a weaker cut. Our energies of conducting compounds' boundaries have no lab check, as we found no usable measurement."], "members": [{"member": "MoSi2", "r²SCAN": 2.94, "PBEsol": 3.32, "RPBE": 2.51}, {"member": "WSi2", "r²SCAN": 3.17, "PBEsol": 3.5, "RPBE": 2.7}], "agreement": {"margin": 0.04, "all methods": {"on_each_member's_sign": {"agree": 2, "disagree": 0}, "on_each_pair's_order": {"agree": 1, "disagree": 0}}, "PBEsol against r²SCAN": {"on_each_member's_sign": {"agree": 2, "disagree": 0}, "on_each_pair's_order": {"agree": 1, "disagree": 0}, "mean_difference": 0.355, "mean_absolute_difference_as_percent_of_the_mean_size": 11.6, "mean_absolute_difference_in_changes_between_members_as_percent_of_their_mean_size": 21.7}, "RPBE against r²SCAN": {"on_each_member's_sign": {"agree": 2, "disagree": 0}, "on_each_pair's_order": {"agree": 1, "disagree": 0}, "mean_difference": -0.45, "mean_absolute_difference_as_percent_of_the_mean_size": 14.7, "mean_absolute_difference_in_changes_between_members_as_percent_of_their_mean_size": 17.4}}}, {"quantity": "the excess volume, in Å³/Å²", "methods_and_checks": ["DFT at 0 K in the DFT code, on the lowest form that a search with potentials found, but for any that was set aside. r²SCAN relaxed it, and PBEsol and RPBE are single points, scaled to their own bulk volumes. The boundary has the crystal's own composition. The parted faces keep the boundary's repeat, with no larger reconstruction, and may keep part of the boundary. A larger repeat or a further search may find a weaker cut. Our energies of conducting compounds' boundaries have no lab check, as we found no usable measurement."], "members": [{"member": "MoSi2", "r²SCAN": 0.39}, {"member": "WSi2", "r²SCAN": 0.42}]}]}